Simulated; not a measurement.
{"material": "Cmce Ba₂PdF₆(100) on Pnma BiCuS₂(001)", "family": "junctions of semiconductors and insulators", "design": {"substrate": "BiCuS2", "film": "Ba2PdF6", "fit": 1}, "method": "One abrupt interface between two stoichiometric slabs in vacuum, at 0 K, with the film strained to the substrate. Indices are on the axes of each space group's standard setting. Each crystal was relaxed beforehand in r²SCAN+rVV10 in VASP. The learned potential PET-MAD ranked its faces and endings, and with D3 chose the arrangement, and but for magnetic metals and some other magnets set the film's thinning and inner displacements and each slab's far face, which DFT holds as they are. r²SCAN+rVV10 in our DFT code (PAW, 480 eV, dipole correction) relaxed up to 6 Å on each side of the interface, and the same atoms of each slab alone, for up to three pairs of endings. The values are those of the pair with the highest work of separation less the cost of its two cuts, which is the potential's less what the bare slabs gain in DFT. Band edges are those of the unstrained bulk crystals in HSE06, plus any spin–orbit shift, lined up by the atoms' potentials in each slab's middle, and followed to the interface along any field there. The spin–orbit shifts of BiCuS₂ are HSE06's own, on that build. They're how far the whole zone's edges move, against the mean potential, when the coupling is turned on. The spin–orbit shifts of Ba₂PdF₆ are from r²SCAN in VASP.", "check_against_measurements": {"summary": "The valence offsets were compared with published measurements on 103 pairs, whatever face was measured, and the conduction offsets on 40, many of them derived from measured gaps. They were 0.91 and 0.93 eV off (root mean square). Half of the valence offsets were within 0.38 eV, but 19 missed by over 1 eV, and the worst by 3.9 eV. Sorted afterwards, those with a face that is said to be made neutral by a partly filled plane, or with a warning of a field, did no better than predicting no change, and those with a gap of over 6 eV were about 1.2 eV off. The work and the dipole are unchecked. About a fifth of the library was added after this comparison: most of its magnets, ordered alloys and semimetals, every crystal of over 24 atoms, and those with Pr, Nd or a noble gas.", "properties": {"valence offset": {"bar": "missed, with a mean error in a change of 0.92 eV, against a bar of 0.35 and 1.76 for predicting no change", "least_change_taken_as_resolved": "0.95 eV"}, "conduction offset": {"bar": "missed, with a mean error in a change of 0.70 eV, against a bar of 0.35 and 1.42 for predicting no change", "least_change_taken_as_resolved": "0.95 eV"}}}, "known_limit": "Our DFT code often warns that a k-mesh, which is shifted off Γ, lacks the crystal's symmetry. For 107 bulk crystals with that warning, the HSE06 gaps were within 0.1 eV of VASP's. Its effect on the slabs is untested.", "warnings": ["Nothing tests how far the two crystals would react in time, or whether this interface could be grown. Other faces, endings or oxygen contents can give very different values."], "caution": "Some of these results are doubtful; see the notes after them.", "substrate": {"formula": "BiCuS2", "space_group": "Pnma", "lattice_lengths_A": [6.179, 3.892, 14.384], "face": "(001)", "cells_in_the_ending": 1, "outer_planes_before_relaxing": "CuS, S at 1.2 Å, Bi at 1.7 Å", "on_the_relaxed_bare_face": "each element's outermost atom lies at a depth of 0.0 Å for S, 0.7 Å for Cu and 1.7 Å for Bi", "hse06_gap_eV": 1.08, "r2scan_rvv10_gap_without_spin_orbit_coupling_eV": 0.73, "spin_orbit_coupling_included": true, "bare_ionisation_energy_eV": 6.0, "bare_electron_affinity_eV": 4.92}, "film": {"formula": "Ba2PdF6", "space_group": "Cmce", "lattice_lengths_A": [17.05, 6.141, 6.14], "face": "(100)", "cells_in_the_ending": 1, "outer_planes_before_relaxing": "F₂, Ba₂ at 1.5 Å, F₄ at 2.9 Å (the cut goes through a plane of F₄, and leaves it partly filled, with F₂)", "on_the_relaxed_bare_face": "each element's outermost atom lies at a depth of 0.0 Å for F, 1.2 Å for Ba and 3.9 Å for Pd", "note": "The lattice lengths are the unstrained crystal's, and the bare levels the strained film's.", "hse06_gap_eV": 4.02, "r2scan_rvv10_gap_without_spin_orbit_coupling_eV": 2.19, "spin_orbit_coupling_included": true, "bare_ionisation_energy_eV": 7.48, "bare_electron_affinity_eV": 3.46}, "fit": "2 cells of Ba₂PdF₆(100) on 3 of BiCuS₂(001), with [010] along [100], in 72.1 Å² and 204 atoms; the film is strained by +0.6% and −4.9% in the plane and +2.5% along its normal", "values": {"valence_offset_eV": -1.69, "conduction_offset_eV": 1.25, "work_of_separation_J_per_m2": 0.42, "shortest_distance_across_A": 2.09, "interface_dipole_eV": -0.21, "alignment": "straddling (type I), with the lower conduction edge in BiCuS₂ and the higher valence edge in BiCuS₂"}, "standard_errors": {}, "definitions": {"valence_offset_eV": "The film's valence edge less the substrate's.", "conduction_offset_eV": "The film's conduction edge less the substrate's.", "work_of_separation_J_per_m2": "The energy to part the interface into two relaxed slabs, with the film still strained.", "shortest_distance_across_A": "The shortest distance between an atom of the substrate and one of the film.", "interface_dipole_eV": "How far joining raises the film's levels against the substrate's, from where a common vacuum level puts them."}, "search": ["the learned potential PET-MAD, with D3's dispersion, relaxed 32 placings, and has a work of separation of 0.41 J/m² for this one", "BiCuS₂ ends, before relaxing and in one cell of its face, in CuS, S at 1.2 Å, Bi at 1.7 Å", "Ba₂PdF₆ ends, before relaxing and in one cell of its face, in F₂, Ba₂ at 1.5 Å, F₄ at 2.9 Å (the cut goes through a plane of F₄, and leaves it partly filled, with F₂)"], "other_endings": [], "bonding": "shortest distance across 2.09 Å (F–Cu, the film's atom first); contacts within 1.17 times their covalent radii and 0.7 Å of both atoms' shortest: F–Cu 2.8 per nm² at 2.09–2.12 Å, Ba–S 5.5 per nm² at 3.39–3.64 Å", "structure": {"cell_A": [[0.0, 6.179, 0.0], [-11.675, 0.0, 0.0], [0.0, 0.0, 69.12]], "symbols": "S Cu S Bi Bi S Cu S S Cu S Bi Bi S Cu S S Cu S Bi Bi S Cu S S Cu S Bi Bi S Cu S S Cu S Bi Bi S Cu S S Cu S Bi Bi S Cu S S Cu S Bi Bi S Cu S S Cu S Bi Bi S Cu S S Cu S Bi Bi S Cu S S Cu S Bi Bi S Cu S S Cu S Bi Bi S Cu S S Cu S Bi Bi S Cu S F F Ba Ba F F F F Pd Pd F F F F Ba Ba F F F F Ba Ba F F F F Pd Pd F F F F Ba Ba F F F F Ba Ba F F F F Pd Pd F F F F Ba Ba F F F F Ba Ba F F F F Pd Pd F F F F Ba Ba F F F F Ba Ba F F F F Pd Pd F F F F Ba Ba F F F F Ba Ba F F F F Pd Pd F F F F Ba Ba F F", "substrate_atoms": 96, "positions_from_the_learned_potential_A": [[-4.86, 5.33, 7.44], [-4.86, 1.26, 8.14], [-6.81, 2.24, 8.62], [-6.81, 4.76, 9.14], [-4.87, 1.47, 11.12], [-4.86, 3.98, 11.59], [-6.81, 4.66, 12.65], [-6.81, 0.75, 12.77], [-6.81, 3.84, 14.79], [-6.81, 1.57, 14.9], [-4.86, 0.85, 15.95], [-4.86, 4.52, 16.48], [-6.81, 1.66, 18.26], [-6.81, 5.32, 18.8], [-4.86, 4.61, 19.85], [-4.86, 2.34, 19.96], [-4.86, 5.42, 21.98], [-4.86, 1.52, 22.09], [-6.81, 2.24, 23.14], [-6.81, 4.75, 23.68], [-4.86, 1.43, 25.46], [-4.86, 3.94, 25.99], [-6.81, 4.66, 27.04], [-6.81, 0.75, 27.15], [-6.81, 3.84, 29.17], [-6.81, 1.57, 29.28], [-4.88, 0.87, 30.33], [-4.87, 4.54, 30.89], [-6.8, 1.59, 32.86], [-6.79, 5.25, 33.35], [-4.74, 4.53, 34.08], [-4.73, 2.28, 34.38], [-0.97, 5.33, 7.44], [-0.97, 1.26, 8.14], [-2.92, 2.24, 8.62], [-2.92, 4.76, 9.14], [-0.98, 1.47, 11.12], [-0.97, 3.98, 11.59], [-2.92, 4.66, 12.65], [-2.92, 0.75, 12.77], [-2.92, 3.84, 14.79], [-2.92, 1.57, 14.9], [-0.97, 0.85, 15.95], [-0.97, 4.52, 16.48], [-2.92, 1.66, 18.26], [-2.92, 5.32, 18.8], [-0.97, 4.61, 19.85], [-0.97, 2.34, 19.96], [-0.97, 5.42, 21.98], [-0.97, 1.52, 22.09], [-2.92, 2.24, 23.14], [-2.92, 4.75, 23.68], [-0.97, 1.43, 25.46], [-0.97, 3.94, 25.99], [-2.92, 4.66, 27.04], [-2.92, 0.75, 27.15], [-2.92, 3.84, 29.17], [-2.92, 1.57, 29.28], [-0.97, 0.87, 30.27], [-0.98, 4.55, 30.79], [-2.93, 1.8, 32.58], [-2.9, 5.44, 33.1], [-0.98, 4.47, 33.68], [-1.06, 2.37, 34.37], [-8.76, 5.33, 7.44], [-8.75, 1.26, 8.14], [-10.7, 2.24, 8.62], [-10.7, 4.76, 9.14], [-8.76, 1.47, 11.12], [-8.76, 3.98, 11.59], [-10.7, 4.66, 12.65], [-10.7, 0.75, 12.77], [-10.7, 3.84, 14.79], [-10.7, 1.57, 14.9], [-8.76, 0.85, 15.95], [-8.76, 4.52, 16.48], [-10.7, 1.66, 18.26], [-10.7, 5.32, 18.8], [-8.76, 4.61, 19.85], [-8.76, 2.34, 19.96], [-8.76, 5.42, 21.98], [-8.76, 1.52, 22.09], [-10.7, 2.24, 23.14], [-10.7, 4.75, 23.68], [-8.76, 1.43, 25.46], [-8.76, 3.94, 25.99], [-10.7, 4.66, 27.04], [-10.7, 0.75, 27.15], [-10.7, 3.84, 29.17], [-10.7, 1.57, 29.28], [-8.76, 0.87, 30.37], [-8.75, 4.53, 30.89], [-10.73, 1.66, 32.69], [-10.65, 5.34, 33.27], [-8.75, 4.42, 34.16], [-8.86, 2.16, 34.39], [-4.27, 5.28, 61.68], [-1.24, 2.11, 61.68], [-2.77, 0.62, 60.43], [-11.53, 3.71, 60.41], [-3.71, 4.76, 58.96], [-4.76, 1.65, 59.03], [-1.86, 2.69, 58.98], [-0.79, 5.77, 59.02], [-2.78, 3.72, 57.58], [-11.53, 0.62, 57.6], [-1.86, 2.7, 56.17], [-0.77, 5.78, 56.17], [-3.69, 4.73, 56.16], [-4.78, 1.64, 56.17], [-2.78, 0.62, 54.79], [-11.54, 3.71, 54.79], [-4.24, 2.19, 53.23], [-1.32, 2.14, 53.23], [-1.32, 5.23, 53.23], [-4.24, 5.28, 53.23], [-2.78, 3.71, 51.66], [-11.54, 0.62, 51.66], [-3.7, 1.65, 50.28], [-4.79, 4.73, 50.29], [-1.87, 5.79, 50.29], [-0.78, 2.69, 50.28], [-2.78, 0.63, 48.86], [-11.53, 3.71, 48.86], [-1.86, 5.79, 47.44], [-0.77, 2.7, 47.43], [-3.69, 1.64, 47.43], [-4.78, 4.73, 47.44], [-2.78, 3.71, 46.06], [-11.54, 0.63, 46.05], [-4.24, 5.28, 44.49], [-1.32, 5.23, 44.49], [-1.32, 2.14, 44.49], [-4.24, 2.19, 44.49], [-2.78, 0.62, 42.93], [-11.54, 3.71, 42.92], [-3.63, 4.61, 41.52], [-4.67, 1.68, 41.4], [-1.78, 2.59, 41.37], [-0.97, 5.56, 41.42], [-2.72, 3.68, 40.02], [-11.58, 0.5, 40.22], [-1.83, 2.77, 38.46], [-0.69, 5.63, 38.69], [-3.64, 4.8, 38.69], [-4.57, 1.55, 38.58], [-2.52, 0.53, 37.23], [-11.19, 3.55, 37.43], [-11.42, 1.12, 36.69], [-4.2, 5.21, 35.95], [-10.1, 5.28, 61.68], [-7.08, 2.11, 61.68], [-8.61, 0.62, 60.43], [-5.69, 3.71, 60.41], [-9.54, 4.76, 58.96], [-10.59, 1.65, 59.03], [-7.7, 2.69, 58.98], [-6.63, 5.77, 59.02], [-8.62, 3.72, 57.58], [-5.69, 0.62, 57.6], [-7.7, 2.7, 56.17], [-6.61, 5.78, 56.17], [-9.52, 4.73, 56.16], [-10.62, 1.64, 56.17], [-8.62, 0.62, 54.79], [-5.7, 3.71, 54.79], [-10.08, 2.19, 53.23], [-7.16, 2.14, 53.23], [-7.16, 5.23, 53.23], [-10.08, 5.28, 53.23], [-8.62, 3.71, 51.66], [-5.7, 0.62, 51.66], [-9.54, 1.65, 50.28], [-10.63, 4.73, 50.29], [-7.71, 5.79, 50.29], [-6.61, 2.69, 50.28], [-8.62, 0.63, 48.86], [-5.7, 3.71, 48.86], [-7.7, 5.79, 47.44], [-6.61, 2.7, 47.43], [-9.52, 1.64, 47.43], [-10.62, 4.73, 47.44], [-8.62, 3.71, 46.06], [-5.7, 0.63, 46.05], [-10.08, 5.28, 44.49], [-7.16, 5.23, 44.49], [-7.16, 2.14, 44.49], [-10.08, 2.19, 44.49], [-8.62, 0.62, 42.93], [-5.7, 3.71, 42.92], [-9.33, 4.55, 41.84], [-10.85, 1.41, 41.79], [-7.53, 2.53, 41.42], [-6.54, 5.84, 41.48], [-8.57, 3.7, 40.24], [-5.6, 0.61, 40.03], [-7.85, 2.83, 38.63], [-6.63, 5.74, 38.69], [-9.64, 4.87, 39.05], [-10.46, 1.73, 39.15], [-8.74, 0.62, 37.43], [-5.71, 3.65, 37.42], [-6.77, 1.67, 36.36], [-9.11, 4.61, 36.2]], "relaxed_positions_A": [[-4.86, 5.33, 7.44], [-4.86, 1.26, 8.14], [-6.81, 2.24, 8.62], [-6.81, 4.76, 9.14], [-4.87, 1.47, 11.12], [-4.86, 3.98, 11.59], [-6.81, 4.66, 12.65], [-6.81, 0.75, 12.77], [-6.81, 3.84, 14.79], [-6.81, 1.57, 14.9], [-4.86, 0.85, 15.95], [-4.86, 4.52, 16.48], [-6.81, 1.66, 18.26], [-6.81, 5.32, 18.8], [-4.86, 4.61, 19.85], [-4.86, 2.34, 19.96], [-4.86, 5.42, 21.98], [-4.86, 1.52, 22.09], [-6.81, 2.24, 23.14], [-6.81, 4.75, 23.68], [-4.86, 1.43, 25.46], [-4.86, 3.94, 25.99], [-6.81, 4.66, 27.04], [-6.81, 0.75, 27.15], [-6.81, 3.84, 29.17], [-6.81, 1.57, 29.28], [-4.88, 0.87, 30.36], [-4.87, 4.54, 30.88], [-6.79, 1.59, 32.88], [-6.78, 5.25, 33.39], [-4.75, 4.52, 34.08], [-4.72, 2.27, 34.41], [-0.97, 5.33, 7.44], [-0.97, 1.26, 8.14], [-2.92, 2.24, 8.62], [-2.92, 4.76, 9.14], [-0.98, 1.47, 11.12], [-0.97, 3.98, 11.59], [-2.92, 4.66, 12.65], [-2.92, 0.75, 12.77], [-2.92, 3.84, 14.79], [-2.92, 1.57, 14.9], [-0.97, 0.85, 15.95], [-0.97, 4.52, 16.48], [-2.92, 1.66, 18.26], [-2.92, 5.32, 18.8], [-0.97, 4.61, 19.85], [-0.97, 2.34, 19.96], [-0.97, 5.42, 21.98], [-0.97, 1.52, 22.09], [-2.92, 2.24, 23.14], [-2.92, 4.75, 23.68], [-0.97, 1.43, 25.46], [-0.97, 3.94, 25.99], [-2.92, 4.66, 27.04], [-2.92, 0.75, 27.15], [-2.92, 3.84, 29.17], [-2.92, 1.57, 29.28], [-0.96, 0.86, 30.3], [-0.98, 4.54, 30.8], [-2.92, 1.77, 32.59], [-2.89, 5.42, 33.14], [-0.96, 4.48, 33.73], [-1.05, 2.36, 34.39], [-8.76, 5.33, 7.44], [-8.75, 1.26, 8.14], [-10.7, 2.24, 8.62], [-10.7, 4.76, 9.14], [-8.76, 1.47, 11.12], [-8.76, 3.98, 11.59], [-10.7, 4.66, 12.65], [-10.7, 0.75, 12.77], [-10.7, 3.84, 14.79], [-10.7, 1.57, 14.9], [-8.76, 0.85, 15.95], [-8.76, 4.52, 16.48], [-10.7, 1.66, 18.26], [-10.7, 5.32, 18.8], [-8.76, 4.61, 19.85], [-8.76, 2.34, 19.96], [-8.76, 5.42, 21.98], [-8.76, 1.52, 22.09], [-10.7, 2.24, 23.14], [-10.7, 4.75, 23.68], [-8.76, 1.43, 25.46], [-8.76, 3.94, 25.99], [-10.7, 4.66, 27.04], [-10.7, 0.75, 27.15], [-10.7, 3.84, 29.17], [-10.7, 1.57, 29.28], [-8.75, 0.88, 30.4], [-8.75, 4.53, 30.87], [-10.72, 1.64, 32.72], [-10.63, 5.32, 33.32], [-8.72, 4.41, 34.19], [-8.84, 2.17, 34.41], [-4.29, 5.29, 61.61], [-1.26, 2.12, 61.6], [-2.8, 0.63, 60.36], [-11.55, 3.72, 60.33], [-3.73, 4.77, 58.89], [-4.78, 1.66, 58.95], [-1.89, 2.7, 58.91], [-0.82, 5.78, 58.95], [-2.8, 3.73, 57.5], [-11.55, 0.63, 57.53], [-1.89, 2.71, 56.1], [-0.79, 5.8, 56.1], [-3.71, 4.74, 56.09], [-4.81, 1.65, 56.1], [-2.8, 0.64, 54.72], [-11.56, 3.73, 54.72], [-4.26, 2.2, 53.15], [-1.34, 2.15, 53.15], [-1.34, 5.24, 53.15], [-4.26, 5.29, 53.15], [-2.8, 3.72, 51.59], [-11.56, 0.64, 51.59], [-3.72, 1.66, 50.2], [-4.81, 4.74, 50.21], [-1.9, 5.8, 50.22], [-0.8, 2.7, 50.21], [-2.8, 0.64, 48.79], [-11.56, 3.72, 48.78], [-1.89, 5.8, 47.36], [-0.79, 2.71, 47.36], [-3.71, 1.65, 47.35], [-4.81, 4.74, 47.36], [-2.8, 3.72, 45.98], [-11.56, 0.64, 45.98], [-4.26, 5.29, 44.42], [-1.34, 5.24, 44.42], [-1.34, 2.15, 44.42], [-4.26, 2.21, 44.42], [-2.8, 0.63, 42.85], [-11.56, 3.72, 42.85], [-3.63, 4.61, 41.5], [-4.68, 1.71, 41.36], [-1.79, 2.58, 41.31], [-1.02, 5.53, 41.35], [-2.73, 3.69, 39.98], [-11.63, 0.5, 40.19], [-1.85, 2.79, 38.4], [-0.7, 5.63, 38.64], [-3.66, 4.84, 38.68], [-4.58, 1.54, 38.55], [-2.54, 0.55, 37.18], [-11.18, 3.56, 37.42], [-11.36, 1.11, 36.71], [-4.19, 5.15, 35.99], [-10.13, 5.29, 61.61], [-7.1, 2.12, 61.6], [-8.63, 0.63, 60.36], [-5.71, 3.72, 60.33], [-9.57, 4.77, 58.89], [-10.62, 1.66, 58.95], [-7.72, 2.7, 58.91], [-6.65, 5.78, 58.95], [-8.64, 3.73, 57.5], [-5.72, 0.63, 57.53], [-7.72, 2.71, 56.1], [-6.63, 5.8, 56.1], [-9.55, 4.74, 56.09], [-10.64, 1.65, 56.1], [-8.64, 0.64, 54.72], [-5.72, 3.73, 54.72], [-10.1, 2.2, 53.15], [-7.18, 2.15, 53.15], [-7.18, 5.24, 53.15], [-10.1, 5.29, 53.15], [-8.64, 3.72, 51.59], [-5.72, 0.64, 51.59], [-9.56, 1.66, 50.2], [-10.65, 4.74, 50.21], [-7.73, 5.8, 50.22], [-6.64, 2.7, 50.21], [-8.64, 0.64, 48.79], [-5.72, 3.72, 48.78], [-7.72, 5.8, 47.36], [-6.63, 2.71, 47.36], [-9.55, 1.65, 47.35], [-10.64, 4.74, 47.36], [-8.64, 3.72, 45.98], [-5.72, 0.64, 45.98], [-10.1, 5.29, 44.42], [-7.18, 5.24, 44.42], [-7.18, 2.15, 44.42], [-10.1, 2.21, 44.42], [-8.64, 0.63, 42.85], [-5.72, 3.72, 42.85], [-9.23, 4.46, 41.91], [-10.94, 1.37, 41.81], [-7.49, 2.47, 41.32], [-6.54, 5.87, 41.48], [-8.58, 3.69, 40.23], [-5.6, 0.62, 40.0], [-7.95, 2.87, 38.56], [-6.64, 5.72, 38.7], [-9.69, 4.9, 39.14], [-10.48, 1.75, 39.17], [-8.76, 0.61, 37.42], [-5.74, 3.65, 37.39], [-6.74, 1.59, 36.42], [-9.03, 4.55, 36.28]], "largest_force_eV_per_A": 0.042}, "notes_on_the_results": {"warnings": ["Ba₂PdF₆'s bare levels, and so the dipole, are those of its partly filled plane, and may be far from a real surface's. So may the line-up, where the crystals hardly bond.", "The joined cell has rearranged, moving an atom of F in Ba₂PdF₆ by 2.2 Å, and another search could end elsewhere.", "The comparison with measurements had no search of the whole zone, and took every spin–orbit shift from r²SCAN, so it doesn't test how the edges of BiCuS₂ are found here."]}, "run_times": ["structure search with the learned potential PET-MAD and D3 (204 atoms): 417 s on 16 vCPUs (AMD EPYC).", "r²SCAN+rVV10 potentials and edges of a bulk crystal in our DFT code, 2 runs (16 to 18 atoms): 8 to 9 s each on 16 vCPUs (AMD EPYC).", "HSE06 band edges of a bulk crystal in our DFT code (16 atoms): 8 s on 60 vCPUs (AMD EPYC).", "HSE06 band edges of a bulk crystal in our DFT code (18 atoms): 13 s on 16 vCPUs (AMD EPYC).", "r²SCAN+rVV10 relaxation of a slab in our DFT code, 3 runs (96 to 204 atoms): 124 to 1,670 s each on 16 vCPUs (AMD EPYC, Intel Xeon).", "r²SCAN+rVV10 single point of a slab in our DFT code, 3 runs (96 to 204 atoms): 51 to 581 s each on 16 vCPUs (AMD EPYC).", "HSE06 band edges of BiCuS₂, at listed points and over the zone, in our DFT code (16 atoms): 25 s on 16 vCPUs (AMD EPYC).", "HSE06 band edges of BiCuS₂ over the zone, without and with spin–orbit coupling, each started from r²SCAN, in our DFT code (16 atoms): 782 s on 16 vCPUs (Intel Xeon).", "HSE06 band edges of Ba₂PdF₆, at listed points and over the zone, in our DFT code (18 atoms): 20 s on 16 vCPUs (AMD EPYC)."]}